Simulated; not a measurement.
{"subject": "Segregation of Mo to the Σ7 (321)[-111] symmetric tilt boundary of Ir (fcc)", "series": ["Guests at the Σ7 (321)[-111] symmetric tilt boundary of Ir (fcc), in which the guest changes", "Mo at the grain boundaries of Ir (fcc), in which the boundary changes", "Mo at the Σ7 (321)[-111] symmetric tilt boundary of fcc metals, in which the host changes"], "method": "Plane-wave PAW r²SCAN in our DFT code, at a cutoff of 570 eV, with no spin–orbit coupling, zero-point energy or entropy. The periodic cell has 144 sites and one guest for every 0.83 nm² of the boundary, 8.6 Å from its images. Its size is fixed, and its second boundary, whose atoms are held, is 12.6 Å away. The learned potential PET-MAD proposed forms at the boundary from 22 starts. r²SCAN relaxed 6 of those forms, mostly the likeliest to be lowest. The perfect crystal, in a cell of 108 sites, was searched likewise. The starts had the guest both on sites and in holes, and an atom that it replaces goes to the perfect crystal. A guest beside a vacancy wasn't tried, and a large one may lie lower there. Relaxations ran to 0.015 eV/Å, looser than the program's default, on 5 k-points with a Gaussian smearing of 0.25 eV. Each energy is a single point on 29 k-points, at a smearing of 0.15 eV, with a search for lower electronic states, extrapolated to no smearing. In those the program solves a few k-points and interpolates to the rest, which isn't its default, and the search's trials take a coarser mesh. The other cells' meshes are about as dense. The other methods are such single points on r²SCAN's lowest structures, scaled to their own volume of Ir: PBEsol (330 eV, lengths × 0.9959) and RPBE (330 eV, lengths × 1.011). Neighbours are an element's atoms up to 1.25 times as far as its nearest. A segregation energy is a form's energy less that of the guest's lowest form in the perfect crystal, so a negative one means that the boundary binds it. Whether the guest would dissolve or precipitate isn't tested.", "known_errors": "In our tests on 14 cases in metals, twice the area moved the lowest segregation energy by 0.04 eV on average (6% of the mean size, and at most 0.20 eV), and the change in the work of separation by 0.05 eV on average (5% of the mean size, and at most 0.39 eV). Harder searches on other potentials found a form over 0.05 eV lower, in the bulk or at the boundary, in none of 40 random cases, and on the faces in 1 of 40.", "lab_check": "This sort missed its lab check, of segregation energies in metals. Differences between guests' enthalpies in one metal were off by 0.43 eV, or 139% of their measured size. The median of three of our higher-energy boundaries stood for a polycrystal. Ours is the lowest site's energy at 0 K, while a measurement is made hot, and averages over many sites.", "clean_boundary": {"method": "r²SCAN", "crystal": "fcc", "sigma": 7, "disorientation_deg": 38.21, "energy_J_m2": 1.521, "excess_volume_A": 0.28, "work_of_separation_J_m2": 4.77, "roomiest_hole_radius_A": 2.17, "roomiest_hole_radius_in_the_bulk_A": 1.92, "repeat_in_coincidence_cells": 1, "found_by": "A search of 1,725 trials on interatomic potentials, ranked by the learned PET-MAD, varied the grains' slide, the boundary's number of atoms and its repeat, at the crystal's composition. r²SCAN relaxed the lowest candidates, and this is the lowest of those that ended soundly, or the simplest that ties with it."}, "in_the_perfect_crystal": [{"form": "in place of Ir", "r²SCAN": {"site_without_the_guest": {"neighbours": "12 Ir at a mean 2.72 Å", "Voronoi_volume_A3": 14.2}, "guest_to_neighbours_A": {"Ir": [2.7, 2.7, 2.7, 2.7, 2.7, 2.7, 2.7, 2.7, 2.7, 2.7, 2.7, 2.7]}, "guest_Voronoi_volume_A3": 14.0, "largest_move_of_the_host_A": 0.03, "guest_Bader_charge_e": 1.23}}], "at_the_boundary": [{"form": "in place of Ir, 3.0 Å from the plane (the tightest site)", "such_places_per_nm2": 7.23, "r²SCAN": {"site_without_the_guest": {"neighbours": "12 Ir at a mean 2.70 Å", "Voronoi_volume_A3": 14.0}, "guest_to_neighbours_A": {"Ir": [2.59, 2.6, 2.69, 2.69, 2.7, 2.7, 2.7, 2.71, 2.72, 2.74, 2.75, 2.77]}, "guest_Voronoi_volume_A3": 13.9, "largest_move_of_the_host_A": 0.06, "guest_Bader_charge_e": 1.22, "segregation_energy_eV": -0.01}}, {"form": "in place of Ir, 2.0 Å from the plane", "such_places_per_nm2": 7.23, "r²SCAN": {"site_without_the_guest": {"neighbours": "12 Ir at a mean 2.78 Å", "Voronoi_volume_A3": 15.1}, "guest_to_neighbours_A": {"Ir": [2.64, 2.65, 2.67, 2.69, 2.7, 2.72, 2.73, 2.74, 2.76, 2.8, 2.9, 3.16]}, "guest_Voronoi_volume_A3": 15.0, "largest_move_of_the_host_A": 0.06, "guest_Bader_charge_e": 1.23, "segregation_energy_eV": -0.01}}, {"form": "in place of Ir, 0.9 Å from the plane (the roomiest site)", "such_places_per_nm2": 7.23, "r²SCAN": {"site_without_the_guest": {"neighbours": "10 Ir at a mean 2.72 Å", "Voronoi_volume_A3": 15.6}, "guest_to_neighbours_A": {"Ir": [2.52, 2.52, 2.63, 2.64, 2.66, 2.66, 2.78, 2.96, 3.06, 3.08, 3.13]}, "guest_Voronoi_volume_A3": 15.8, "largest_move_of_the_host_A": 0.06, "guest_Bader_charge_e": 1.23, "segregation_energy_eV": 0.03}}, {"form": "in place of Ir, 3.5 Å from the plane", "such_places_per_nm2": 7.23, "r²SCAN": {"site_without_the_guest": {"neighbours": "12 Ir at a mean 2.73 Å", "Voronoi_volume_A3": 14.4}, "guest_to_neighbours_A": {"Ir": [2.69, 2.69, 2.7, 2.7, 2.7, 2.71, 2.71, 2.71, 2.72, 2.72, 2.75, 2.76]}, "guest_Voronoi_volume_A3": 14.1, "largest_move_of_the_host_A": 0.07, "guest_Bader_charge_e": 1.22, "segregation_energy_eV": 0.12}}, {"form": "in place of Ir, 2.5 Å from the plane", "such_places_per_nm2": 7.23, "r²SCAN": {"site_without_the_guest": {"neighbours": "11 Ir at a mean 2.70 Å", "Voronoi_volume_A3": 14.7}, "guest_to_neighbours_A": {"Ir": [2.61, 2.62, 2.68, 2.68, 2.69, 2.71, 2.71, 2.73, 2.73, 2.73, 2.73]}, "guest_Voronoi_volume_A3": 14.6, "largest_move_of_the_host_A": 0.05, "guest_Bader_charge_e": 1.21, "segregation_energy_eV": 0.3}}, {"form": "in place of Ir, 0.5 Å from the plane", "such_places_per_nm2": 7.23, "r²SCAN": {"site_without_the_guest": {"neighbours": "9 Ir at a mean 2.62 Å", "Voronoi_volume_A3": 14.7}, "guest_to_neighbours_A": {"Ir": [2.52, 2.53, 2.57, 2.63, 2.63, 2.64, 2.66, 2.7, 2.72]}, "guest_Voronoi_volume_A3": 14.7, "largest_move_of_the_host_A": 0.06, "guest_Bader_charge_e": 1.18, "segregation_energy_eV": 0.44}}], "lowest_form": {"segregation_energy_eV": {"r²SCAN": -0.01, "PBEsol": -0.01, "RPBE": -0.01}, "agreement": "In r²SCAN, PBEsol and RPBE the value is within 0.05 eV of zero.", "second_code": "On the same structures and the relaxations' k-points, VASP's r²SCAN differs from our DFT code's by +0.000 eV."}, "cohesion": {"method": "The cell is parted at the weakest cut that was found for the clean boundary (others may be as weak) by 13 Å of vacuum, with a dipole correction, and relaxed. The change in the work of separation is the guest's energy on the faces less that in its lowest form at the boundary (Rice and Wang's measure), so a positive one strengthens it and a negative one embrittles it. This is ideal brittle parting, with no plasticity, and it matters only as far as the guest gathers there. r²SCAN relaxed 3 of the potential's forms on the faces. Some places that would also draw an added Ir atom out of the perfect crystal aren't counted for an added guest.", "lab_check": "This sort passed its lab check, of the sign of a guest's effect on cohesion in metals. Most of those measurements are loose, and the size of the change is unchecked.", "with_the_guest_in_its_lowest_form_on_or_just_under_either_face": {"form": "in place of Ir, 2.3 Å beneath the outermost plane of a face", "r²SCAN": {"site_without_the_guest": {"neighbours": "12 Ir at a mean 2.70 Å", "Voronoi_volume_A3": 14.0}, "guest_to_neighbours_A": {"Ir": [2.52, 2.6, 2.65, 2.69, 2.7, 2.7, 2.72, 2.72, 2.74, 2.76, 2.77, 2.77]}, "guest_Voronoi_volume_A3": 13.8, "largest_move_of_the_host_A": 0.04, "guest_Bader_charge_e": 1.27, "change_in_work_function_eV": -0.04, "segregation_energy_eV": -0.25}, "change_in_work_of_separation_eV_per_guest": {"r²SCAN": -0.24, "PBEsol": -0.24, "RPBE": -0.23}, "at_this_coverage": {"r²SCAN": {"J_m2": -0.05, "percent_of_the_clean_work": -1.0}}, "agreement": "The methods agree on the sign. In r²SCAN, PBEsol and RPBE it lowers the work of separation of the boundary. They span 0.01 eV, or 4% of the largest."}, "with_the_guest_left_where_that_cut_finds_it": "the same form"}, "structure": {"about": "The lowest form at the boundary, relaxed in r²SCAN, in Å, from the guest outwards. The boundary is normal to z.", "cell": [[8.88, -4.153, 0.0], [2.22, 8.306, 0.0], [0.0, 0.0, 25.233]], "atoms": "Mo 0.00 0.00 0.00; Ir 0.05 -0.94 2.42; Ir -0.17 1.56 2.07; Ir -2.20 -1.21 0.96; Ir -0.01 2.64 -0.53; Ir 2.19 1.16 -1.07; Ir 2.18 -1.49 -0.55; Ir -2.23 1.46 0.44; Ir 2.23 0.35 1.50; Ir -0.03 -2.68 0.44; Ir -2.23 -0.32 -1.57; Ir -0.02 0.87 -2.61; Ir -0.03 -1.79 -2.11; Ir 2.23 2.93 0.97; Ir 2.20 -0.61 -3.11; Ir 2.08 -2.56 2.03; Ir -2.24 -2.97 -1.08; Ir -2.25 2.35 -2.12; Ir -1.12 0.33 4.33; Ir -2.20 3.22 2.39; Ir 4.42 1.47 0.44; Ir 4.42 -1.20 0.97; Ir -4.44 0.34 1.51; Ir -2.23 4.14 -0.04; Ir 4.42 -0.32 -1.58; Ir -0.01 3.54 -3.10; Ir 2.21 -4.16 -0.06; Ir -4.45 1.15 -1.08; Ir -4.45 -1.50 -0.55; Ir 2.19 2.05 -3.66; Ir 2.19 -3.27 -2.63; Ir -0.02 -0.92 -4.65; Ir -2.24 0.56 -4.14; Ir -0.01 4.49 1.51; Ir -0.02 -4.47 -1.58; Ir -1.28 -2.58 3.79; Ir -2.25 -2.11 -3.65; Ir 1.16 3.22 3.44; Ir -3.30 -0.93 3.45; Ir 3.35 -0.92 3.47; Ir 1.12 -1.21 4.91; Ir 3.20 1.60 3.82; Ir -3.48 1.58 3.81; Ir 4.42 2.37 -2.12; Ir -4.47 -0.61 -3.13; Ir -0.02 1.76 -5.20; Ir -0.02 -3.61 -4.15; Ir 1.08 1.46 5.39; Ir -1.10 2.94 4.88; Ir 1.10 -3.80 4.32; Ir 2.25 -5.07 2.39; Ir 4.42 0.56 -4.14; Ir -2.24 3.23 -4.65; Ir -2.24 5.03 -2.62; Ir 4.41 -2.11 -3.65; Ir 2.20 0.27 -5.69; Ir 2.19 -2.40 -5.18; Ir -2.39 5.72 2.07; Ir -1.13 -1.51 6.40; Ir -2.25 -1.22 -6.22; Ir 3.31 -0.02 5.90; Ir -3.35 -0.02 5.90; Ir 3.30 -2.70 5.40; Ir -3.37 -2.70 5.40; Ir -3.34 4.48 4.33; Ir -1.14 1.16 6.92; Ir -0.02 4.43 -5.69; Ir 2.19 2.94 -6.22; Ir -0.02 -0.02 -7.22; Ir 2.21 -5.07 -4.65; Ir -2.25 1.45 -6.72; Ir -0.03 -2.70 -6.72; Ir -4.46 0.27 -5.70; Ir -4.47 -2.40 -5.19; Ir 1.09 4.14 5.89; Ir 1.08 -0.32 7.43; Ir 1.08 -2.99 6.92; Ir 3.31 2.65 6.40; Ir -3.35 2.65 6.40; Ir 4.41 -1.22 -6.22; Ir 3.33 -5.37 4.88; Ir 4.41 1.45 -6.72; Ir 2.16 -1.51 -7.73; Ir -0.06 2.64 -7.73; Ir 1.08 2.35 7.97; Ir -1.13 3.83 7.43; Ir -2.24 4.13 -7.22; Ir 2.20 -4.18 -7.22; Ir 2.17 1.09 -8.29; Ir 3.30 -1.80 7.97; Ir -3.36 -1.80 7.97; Ir -1.13 -0.61 8.96; Ir -2.13 -0.16 -8.81; Ir -4.50 -1.51 -7.73; Ir -2.27 -3.06 -8.29; Ir 3.30 0.88 8.48; Ir -3.36 0.87 8.47; Ir -1.14 -3.28 8.47; Ir 3.30 -4.48 7.43; Ir -0.09 -1.80 -9.16; Ir -3.36 5.31 6.92; Ir -4.49 1.09 -8.29; Ir -2.31 2.35 -9.16; Ir -1.15 2.04 9.50; Ir 1.07 -2.11 9.51; Ir 0.09 -4.31 -8.81; Ir 4.53 -0.16 -8.81; Ir 1.09 0.56 9.99; Ir -3.35 3.54 8.96; Ir 1.09 -4.77 8.96; Ir 4.35 2.35 -9.16; Ir 1.02 2.35 -10.23; Ir 1.20 -0.16 -10.58; Ir 3.24 -1.80 -10.23; Ir -3.42 -1.80 -10.23; Ir 1.09 3.23 10.50; Ir 3.31 -0.92 10.50; Ir -3.35 -0.92 10.50; Ir -1.13 4.71 9.99; Ir 3.31 -3.60 9.99; Ir 5.51 2.04 9.51; Ir -1.16 1.09 -11.09; Ir -1.14 -2.40 11.03; Ir -1.02 3.99 -10.58; Ir 1.06 -3.06 -11.09; Ir -1.13 0.27 11.54; Ir 3.30 1.75 11.04; Ir -3.36 1.75 11.03; Ir -1.17 -1.51 -11.65; Ir 3.42 -4.31 -10.58; Ir 1.07 -1.22 12.07; Ir 1.09 -3.88 11.54; Ir 3.27 2.64 -11.65; Ir -3.39 2.64 -11.65; Ir -1.15 2.93 12.07; Ir 3.31 -0.03 -12.16; Ir -3.35 -0.03 -12.16; Ir 1.07 1.45 12.57; Ir -3.38 5.24 -11.09; Ir -3.35 4.42 11.54; Ir 1.09 4.13 -12.16; Ir 3.30 -2.70 12.56; Ir -3.36 -2.70 12.56; Ir 3.29 -5.37 12.07"}, "run_times": ["relaxations with the learned potential PET-MAD, which propose the guest's sites, 3 runs (108 to 144 atoms): 116 to 199 s each on 16 vCPUs (AMD EPYC, Intel Xeon).", "r²SCAN relaxation in our DFT code, 4 runs (108 to 109 atoms): 135 to 540 s each on 8 vCPUs (AMD EPYC, Intel Xeon).", "r²SCAN single point, with a search for lower electronic states, in our DFT code, 9 runs (108 to 144 atoms): 302 to 3,623 s each on 16 vCPUs (AMD EPYC, Intel Xeon).", "PBEsol stresses of the perfect crystal, for its lattice, in our DFT code (1 atoms): 5 s on 16 vCPUs (AMD EPYC).", "PBEsol single point, with a search for lower electronic states, in our DFT code, 2 runs (108 atoms): 139 to 237 s each on 8 vCPUs (AMD EPYC).", "RPBE stresses of the perfect crystal, for its lattice, in our DFT code (1 atoms): 5 s on 16 vCPUs (AMD EPYC).", "RPBE single point, with a search for lower electronic states, in our DFT code, 2 runs (108 atoms): 145 to 235 s each on 8 vCPUs (AMD EPYC).", "r²SCAN relaxation in our DFT code, 12 runs (144 atoms): 306 to 625 s each on 16 vCPUs (AMD EPYC, Intel Xeon, Intel Xeon 6975P-C).", "PBEsol single point, with a search for lower electronic states, in our DFT code (144 atoms): 549 s on 16 vCPUs (AMD EPYC).", "PBEsol single point, with a search for lower electronic states, in our DFT code, 2 runs (144 atoms): 26 to 38 s each on one H200.", "RPBE single point, with a search for lower electronic states, in our DFT code (144 atoms): 515 s on 16 vCPUs (AMD EPYC).", "RPBE single point, with a search for lower electronic states, in our DFT code, 2 runs (144 atoms): 22 to 40 s each on one H200.", "r²SCAN relaxation in our DFT code (144 atoms): 23 s on one H200.", "r²SCAN single point, with a search for lower electronic states, in our DFT code (144 atoms): 102 s on one H200.", "r²SCAN single point, with a search for lower electronic states, in our DFT code, 2 runs (144 atoms): 2,402 to 2,594 s each on 32 vCPUs (Intel Xeon).", "PBEsol single point, with a search for lower electronic states, in our DFT code (144 atoms): 30 s on one H100.", "RPBE single point, with a search for lower electronic states, in our DFT code (144 atoms): 33 s on one H100."]}